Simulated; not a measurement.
{"series": "Reactions of Rh(EtCp)(chd) in the gas: abstraction at C–H", "what_changes": "the other molecule", "about": "These values are gathered from the members' own records, and the series may have further members that aren't given here. A pair of members is compared in the methods that have both. The methods disagree on it if two put it in opposite orders, each by more than any stated margin, and it's otherwise too close to tell if one is within that margin. Signs are counted likewise. A percentage is null where the mean size is within the margin. Agreement between methods doesn't show that they're right.", "quantities": [{"quantity": "the reaction's enthalpy at 298 K, in kJ/mol", "methods_and_checks": ["Single points in def2-TZVPD in PySCF, on ωB97X-D3(BJ) structures (or in a few cases ωB97X-V's) that the learned potential OrbMol-v2 proposed, with harmonic thermal terms. Each is one reaction of free molecules in the gas, which was listed by rule, and the pair may react faster in another way. Against measurements on small molecules, ωB97M-V missed three of our five marks. Its reaction enthalpies are off by 7 kJ/mol on average (8%) in 27 cases with no transition metal, which passed, and by 20 (24%) in 14 with one, which missed. Its 16 rates of abstraction are off threefold on average, which passed. Its 12 other rates are off twentyfold, and their changes between like cases by 106%, which missed. The worst are its only two of transition metals: Ti(NMe2)4 with NH3 is ten million times too slow, for no known reason, and Fe(CO)4 with H2, which changes spin, 20,000 times too fast. Its 20 activation energies are off by 7 kJ/mol (42%), which missed. In that order CCSD(T), which lacks that Ti case, is off by 6%, 16%, elevenfold, eightfold and 21%. Four more cases have no calculated rate. Nearly all the rates are of silanes and germanes, and none is of Mo, W, Ru, Rh or Ir, nor of an exchange between centres, a silylation, an addition to an oxo or a transfer of O."], "members": [{"member": "Rh(EtCp)(chd) + Br → Rh(cyclo[C(CH2CH2)CHCHCHCH])(chd) + HBr (EtCp is ethylcyclopentadienyl, C7H9) (chd is 1,3-cyclohexadiene, C6H8)", "ωB97M-V": 63.6, "PW6B95-D3(BJ)": 57.3, "PBE0-D3(BJ)": 49.8, "r²SCAN-D4": 34.9}, {"member": "Rh(EtCp)(chd) + Br → Rh(cyclo[C(CHCH3)CHCHCHCH])(chd) + HBr (EtCp is ethylcyclopentadienyl, C7H9) (chd is 1,3-cyclohexadiene, C6H8)", "note": "Its own record has doubts.", "ωB97M-V": 15.5, "PW6B95-D3(BJ)": 0.3, "PBE0-D3(BJ)": -2.9, "r²SCAN-D4": -19.3}, {"member": "Rh(EtCp)(chd) + Br → Rh(cyclo[CH2CHCHCHCHCH])(EtCp) + HBr (EtCp is ethylcyclopentadienyl, C7H9) (chd is 1,3-cyclohexadiene, C6H8)", "note": "Its own record has doubts.", "ωB97M-V": -21.1, "PW6B95-D3(BJ)": -29.8, "PBE0-D3(BJ)": -23.4, "r²SCAN-D4": -32.9}, {"member": "Rh(EtCp)(chd) + CH3 → Rh(cyclo[C(CH2CH2)CHCHCHCH])(chd) + CH4 (EtCp is ethylcyclopentadienyl, C7H9) (chd is 1,3-cyclohexadiene, C6H8)", "ωB97M-V": -16.9, "PW6B95-D3(BJ)": -20.4, "PBE0-D3(BJ)": -19.0, "r²SCAN-D4": -20.1}, {"member": "Rh(EtCp)(chd) + CH3 → Rh(cyclo[C(CHCH3)CHCHCHCH])(chd) + CH4 (EtCp is ethylcyclopentadienyl, C7H9) (chd is 1,3-cyclohexadiene, C6H8)", "ωB97M-V": -65.0, "PW6B95-D3(BJ)": -77.4, "PBE0-D3(BJ)": -71.7, "r²SCAN-D4": -74.2}, {"member": "Rh(EtCp)(chd) + CH3 → Rh(cyclo[CH2CHCHCHCHCH])(EtCp) + CH4 (EtCp is ethylcyclopentadienyl, C7H9) (chd is 1,3-cyclohexadiene, C6H8)", "ωB97M-V": -101.7, "PW6B95-D3(BJ)": -107.4, "PBE0-D3(BJ)": -92.1, "r²SCAN-D4": -87.8}, {"member": "Rh(EtCp)(chd) + F → Rh(cyclo[C(CH2CH2)CHCHCHCH])(chd) + HF (EtCp is ethylcyclopentadienyl, C7H9) (chd is 1,3-cyclohexadiene, C6H8)", "note": "Its own record has doubts.", "ωB97M-V": -138.8, "PW6B95-D3(BJ)": -139.6, "PBE0-D3(BJ)": -141.5, "r²SCAN-D4": -155.4}, {"member": "Rh(EtCp)(chd) + F → Rh(cyclo[C(CHCH3)CHCHCHCH])(chd) + HF (EtCp is ethylcyclopentadienyl, C7H9) (chd is 1,3-cyclohexadiene, C6H8)", "note": "Its own record has doubts.", "ωB97M-V": -186.9, "PW6B95-D3(BJ)": -196.6, "PBE0-D3(BJ)": -194.3, "r²SCAN-D4": -209.5}, {"member": "Rh(EtCp)(chd) + F → Rh(cyclo[CH2CHCHCHCHCH])(EtCp) + HF (EtCp is ethylcyclopentadienyl, C7H9) (chd is 1,3-cyclohexadiene, C6H8)", "ωB97M-V": -223.5, "PW6B95-D3(BJ)": -226.6, "PBE0-D3(BJ)": -214.7, "r²SCAN-D4": -223.2}, {"member": "Rh(EtCp)(chd) + H → Rh(cyclo[C(CH2CH2)CHCHCHCH])(chd) + H2 (EtCp is ethylcyclopentadienyl, C7H9) (chd is 1,3-cyclohexadiene, C6H8)", "note": "Its own record has doubts.", "ωB97M-V": -9.3, "PW6B95-D3(BJ)": -12.1, "PBE0-D3(BJ)": -7.8, "r²SCAN-D4": -28.9}, {"member": "Rh(EtCp)(chd) + H → Rh(cyclo[C(CHCH3)CHCHCHCH])(chd) + H2 (EtCp is ethylcyclopentadienyl, C7H9) (chd is 1,3-cyclohexadiene, C6H8)", "ωB97M-V": -57.4, "PW6B95-D3(BJ)": -69.1, "PBE0-D3(BJ)": -60.6, "r²SCAN-D4": -83.0}, {"member": "Rh(EtCp)(chd) + H → Rh(cyclo[CH2CHCHCHCHCH])(EtCp) + H2 (EtCp is ethylcyclopentadienyl, C7H9) (chd is 1,3-cyclohexadiene, C6H8)", "ωB97M-V": -94.1, "PW6B95-D3(BJ)": -99.2, "PBE0-D3(BJ)": -81.0, "r²SCAN-D4": -96.6}, {"member": "Rh(EtCp)(chd) + OH → Rh(cyclo[C(CH2CH2)CHCHCHCH])(chd) + H2O (EtCp is ethylcyclopentadienyl, C7H9) (chd is 1,3-cyclohexadiene, C6H8)", "note": "Its own record has doubts.", "ωB97M-V": -67.8, "PW6B95-D3(BJ)": -67.5, "PBE0-D3(BJ)": -70.7, "r²SCAN-D4": -78.5}, {"member": "Rh(EtCp)(chd) + OH → Rh(cyclo[C(CHCH3)CHCHCHCH])(chd) + H2O (EtCp is ethylcyclopentadienyl, C7H9) (chd is 1,3-cyclohexadiene, C6H8)", "note": "Its own record has doubts.", "ωB97M-V": -115.9, "PW6B95-D3(BJ)": -124.5, "PBE0-D3(BJ)": -123.4, "r²SCAN-D4": -132.6}, {"member": "Rh(EtCp)(chd) + OH → Rh(cyclo[CH2CHCHCHCHCH])(EtCp) + H2O (EtCp is ethylcyclopentadienyl, C7H9) (chd is 1,3-cyclohexadiene, C6H8)", "note": "Its own record has doubts.", "ωB97M-V": -152.6, "PW6B95-D3(BJ)": -154.6, "PBE0-D3(BJ)": -143.9, "r²SCAN-D4": -146.3}], "agreement": {"margin": 4.0, "all methods": {"on_each_member's_sign": {"agree": 14, "disagree": 1}, "on_each_pair's_order": {"agree": 97, "disagree": 6, "too_close_to_tell": 2}}, "PW6B95-D3(BJ) against ωB97M-V": {"on_each_member's_sign": {"agree": 14, "disagree": 0, "too_close_to_tell": 1}, "on_each_pair's_order": {"agree": 103, "disagree": 0, "too_close_to_tell": 2}, "mean_difference": -6.35, "mean_absolute_difference_as_percent_of_the_mean_size": 7.2, "mean_absolute_difference_in_changes_between_members_as_percent_of_their_mean_size": 5.8}, "PBE0-D3(BJ) against ωB97M-V": {"on_each_member's_sign": {"agree": 14, "disagree": 0, "too_close_to_tell": 1}, "on_each_pair's_order": {"agree": 103, "disagree": 0, "too_close_to_tell": 2}, "mean_difference": -1.69, "mean_absolute_difference_as_percent_of_the_mean_size": 8.2, "mean_absolute_difference_in_changes_between_members_as_percent_of_their_mean_size": 11.1}, "r²SCAN-D4 against ωB97M-V": {"on_each_member's_sign": {"agree": 14, "disagree": 1}, "on_each_pair's_order": {"agree": 97, "disagree": 5, "too_close_to_tell": 3}, "mean_difference": -12.1, "mean_absolute_difference_as_percent_of_the_mean_size": 16.7, "mean_absolute_difference_in_changes_between_members_as_percent_of_their_mean_size": 17.2}}}, {"quantity": "the enthalpy of the fastest path's highest saddle over the free reactants at 298 K, in kJ/mol", "methods_and_checks": ["Single points in def2-TZVPD in PySCF, on ωB97X-D3(BJ) structures (or in a few cases ωB97X-V's) that the learned potential OrbMol-v2 proposed, with harmonic thermal terms. Each is one reaction of free molecules in the gas, which was listed by rule, and the pair may react faster in another way. Against measurements on small molecules, ωB97M-V missed three of our five marks. Its reaction enthalpies are off by 7 kJ/mol on average (8%) in 27 cases with no transition metal, which passed, and by 20 (24%) in 14 with one, which missed. Its 16 rates of abstraction are off threefold on average, which passed. Its 12 other rates are off twentyfold, and their changes between like cases by 106%, which missed. The worst are its only two of transition metals: Ti(NMe2)4 with NH3 is ten million times too slow, for no known reason, and Fe(CO)4 with H2, which changes spin, 20,000 times too fast. Its 20 activation energies are off by 7 kJ/mol (42%), which missed. In that order CCSD(T), which lacks that Ti case, is off by 6%, 16%, elevenfold, eightfold and 21%. Four more cases have no calculated rate. Nearly all the rates are of silanes and germanes, and none is of Mo, W, Ru, Rh or Ir, nor of an exchange between centres, a silylation, an addition to an oxo or a transfer of O."], "members": [{"member": "Rh(EtCp)(chd) + Br → Rh(cyclo[C(CHCH3)CHCHCHCH])(chd) + HBr (EtCp is ethylcyclopentadienyl, C7H9) (chd is 1,3-cyclohexadiene, C6H8)", "note": "Its own record has doubts.", "ωB97M-V": -7.7, "PW6B95-D3(BJ)": -32.3, "PBE0-D3(BJ)": -43.7, "r²SCAN-D4": -62.4}, {"member": "Rh(EtCp)(chd) + Br → Rh(cyclo[CH2CHCHCHCHCH])(EtCp) + HBr (EtCp is ethylcyclopentadienyl, C7H9) (chd is 1,3-cyclohexadiene, C6H8)", "note": "Its own record has doubts.", "ωB97M-V": -10.7, "PW6B95-D3(BJ)": -33.6, "PBE0-D3(BJ)": -43.8, "r²SCAN-D4": -61.3}, {"member": "Rh(EtCp)(chd) + CH3 → Rh(cyclo[C(CH2CH2)CHCHCHCH])(chd) + CH4 (EtCp is ethylcyclopentadienyl, C7H9) (chd is 1,3-cyclohexadiene, C6H8)", "ωB97M-V": 53.7, "PW6B95-D3(BJ)": 42.5, "PBE0-D3(BJ)": 39.9, "r²SCAN-D4": 40.2}, {"member": "Rh(EtCp)(chd) + CH3 → Rh(cyclo[C(CHCH3)CHCHCHCH])(chd) + CH4 (EtCp is ethylcyclopentadienyl, C7H9) (chd is 1,3-cyclohexadiene, C6H8)", "ωB97M-V": 37.1, "PW6B95-D3(BJ)": 25.2, "PBE0-D3(BJ)": 20.2, "r²SCAN-D4": 17.7}, {"member": "Rh(EtCp)(chd) + CH3 → Rh(cyclo[CH2CHCHCHCHCH])(EtCp) + CH4 (EtCp is ethylcyclopentadienyl, C7H9) (chd is 1,3-cyclohexadiene, C6H8)", "ωB97M-V": 31.2, "PW6B95-D3(BJ)": 18.9, "PBE0-D3(BJ)": 14.2, "r²SCAN-D4": 11.4}, {"member": "Rh(EtCp)(chd) + F → Rh(cyclo[C(CHCH3)CHCHCHCH])(chd) + HF (EtCp is ethylcyclopentadienyl, C7H9) (chd is 1,3-cyclohexadiene, C6H8)", "note": "Its own record has doubts.", "ωB97M-V": -147.8, "PW6B95-D3(BJ)": -160.1, "PBE0-D3(BJ)": -157.8, "r²SCAN-D4": -195.3}, {"member": "Rh(EtCp)(chd) + H → Rh(cyclo[C(CH2CH2)CHCHCHCH])(chd) + H2 (EtCp is ethylcyclopentadienyl, C7H9) (chd is 1,3-cyclohexadiene, C6H8)", "note": "Its own record has doubts.", "ωB97M-V": 38.6, "PW6B95-D3(BJ)": 30.2, "PBE0-D3(BJ)": 25.5, "r²SCAN-D4": 8.3}, {"member": "Rh(EtCp)(chd) + H → Rh(cyclo[C(CHCH3)CHCHCHCH])(chd) + H2 (EtCp is ethylcyclopentadienyl, C7H9) (chd is 1,3-cyclohexadiene, C6H8)", "ωB97M-V": 17.9, "PW6B95-D3(BJ)": 6.4, "PBE0-D3(BJ)": 1.4, "r²SCAN-D4": -17.5}, {"member": "Rh(EtCp)(chd) + H → Rh(cyclo[CH2CHCHCHCHCH])(EtCp) + H2 (EtCp is ethylcyclopentadienyl, C7H9) (chd is 1,3-cyclohexadiene, C6H8)", "ωB97M-V": 11.1, "PW6B95-D3(BJ)": -0.8, "PBE0-D3(BJ)": -4.5, "r²SCAN-D4": -22.6}, {"member": "Rh(EtCp)(chd) + OH → Rh(cyclo[C(CH2CH2)CHCHCHCH])(chd) + H2O (EtCp is ethylcyclopentadienyl, C7H9) (chd is 1,3-cyclohexadiene, C6H8)", "note": "Its own record has doubts.", "ωB97M-V": -9.2, "PW6B95-D3(BJ)": -19.4, "PBE0-D3(BJ)": -23.1, "r²SCAN-D4": -37.0}, {"member": "Rh(EtCp)(chd) + OH → Rh(cyclo[C(CHCH3)CHCHCHCH])(chd) + H2O (EtCp is ethylcyclopentadienyl, C7H9) (chd is 1,3-cyclohexadiene, C6H8)", "note": "Its own record has doubts.", "ωB97M-V": -6.3, "PW6B95-D3(BJ)": -17.4, "PBE0-D3(BJ)": -19.2, "r²SCAN-D4": -34.0}, {"member": "Rh(EtCp)(chd) + OH → Rh(cyclo[CH2CHCHCHCHCH])(EtCp) + H2O (EtCp is ethylcyclopentadienyl, C7H9) (chd is 1,3-cyclohexadiene, C6H8)", "note": "Its own record has doubts.", "ωB97M-V": -64.2, "PW6B95-D3(BJ)": -68.1, "PBE0-D3(BJ)": -74.3, "r²SCAN-D4": -97.7}], "agreement": {"margin": 4.0, "all methods": {"on_each_member's_sign": {"agree": 10, "disagree": 2}, "on_each_pair's_order": {"agree": 59, "disagree": 1, "too_close_to_tell": 6}}, "PW6B95-D3(BJ) against ωB97M-V": {"on_each_member's_sign": {"agree": 11, "disagree": 0, "too_close_to_tell": 1}, "on_each_pair's_order": {"agree": 60, "disagree": 0, "too_close_to_tell": 6}, "mean_difference": -12.7, "mean_absolute_difference_as_percent_of_the_mean_size": 34.9, "mean_absolute_difference_in_changes_between_members_as_percent_of_their_mean_size": 10.1}, "PBE0-D3(BJ) against ωB97M-V": {"on_each_member's_sign": {"agree": 10, "disagree": 1, "too_close_to_tell": 1}, "on_each_pair's_order": {"agree": 60, "disagree": 0, "too_close_to_tell": 6}, "mean_difference": -17.4, "mean_absolute_difference_as_percent_of_the_mean_size": 48.0, "mean_absolute_difference_in_changes_between_members_as_percent_of_their_mean_size": 14.6}, "r²SCAN-D4 against ωB97M-V": {"on_each_member's_sign": {"agree": 10, "disagree": 2}, "on_each_pair's_order": {"agree": 59, "disagree": 0, "too_close_to_tell": 7}, "mean_difference": -32.8, "mean_absolute_difference_as_percent_of_the_mean_size": 90.4, "mean_absolute_difference_in_changes_between_members_as_percent_of_their_mean_size": 26.2}}}]}